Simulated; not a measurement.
{"formula": "Ba2AlSbTe5", "space_group": "Pnma", "property": "band gap", "method": {"name": "HSE06, without phonons or spin–orbit coupling, but for the values that name the coupling", "program": "dft", "known_error": "In our tests on 150 semiconductors to which it gave 1 to 4 eV, HSE06 missed the measured gap by 0.3 eV on average, and was up to about 1 eV too narrow in ionic ones."}, "notes": ["HSE06's band edges were sought on its k-mesh, at points where the ground state's bands lie at or near their edges, and where its own levels pointed to a narrower gap. So a place that symmetry doesn't fix is usually taken from those bands, and is only rough.", "The change that spin–orbit coupling makes to the gap is from HSE06 made self-consistent with it.", "HSE06's band edges weren't searched for again with the coupling, so its gap with that may really be narrower.", "In our tests on 16 gaps under 4 eV, HSE06 with the coupling was 0.2 eV narrower than measured on average, and it can be 1 eV narrower in an ionic crystal.", "Coordinates of k are in the reciprocal axes of the conventional cell."], "caution": "The crystal's structure or ground state is in some doubt; see the notes after the results.", "structure": {"cell": {"a": 13.664, "b": 9.647, "c": 9.878}, "sites": [["Ba", "8d", 0.1744, 0.0079, 0.1225], ["Al", "4c", 0.3991, 0.25, 0.3331], ["Sb", "4c", 0.4672, 0.25, 0.9836], ["Te", "4c", 0.0071, 0.25, 0.9544], ["Te", "4c", 0.2148, 0.25, 0.3927], ["Te", "4c", 0.2771, 0.25, 0.8788], ["Te", "8d", 0.0608, 0.5337, 0.6794]], "relaxed_in": "r²SCAN+rVV10", "starting_structure": "a guess, made by putting other elements into another crystal's structure, and relaxing or resizing it with learned potentials"}, "values": {"band_gap_eV": 2.04, "gap_type": "direct", "valence_top_at": "near k = (0.46, 0.44, 0)", "conduction_bottom_at": "near k = (0.46, 0.44, 0)", "least_direct_gap_eV": 2.04, "band_gap_with_spin_orbit_eV": 1.89, "gap_type_with_spin_orbit": "indirect, but nearly direct", "least_direct_gap_with_spin_orbit_eV": 1.9}, "ground_state": {"method": "r²SCAN+rVV10", "program": "dft", "energy_above_hull_meV_per_atom": 0, "band_gap_eV": 1.72, "band_gap_with_spin_orbit_eV": 1.59, "magnetic_order": "none"}, "notes_on_the_results": {"notes": ["The remaining notes are on the crystal's structure and ground state.", "The ground state's band edges weren't searched for again with spin–orbit coupling, so its gap with that may be too wide."]}, "run_times": {"this_property": ["HSE06 single point with band energies, 2 runs (36 atoms, 4 k-points): 86 s (bands at 12 k-points) and 2.0 min (bands at 4 k-points) on 32 vCPUs (Intel Xeon).", "HSE06+SOC single point with band energies (36 atoms, 4 k-points, bands at 4 k-points): 8.4 min on 32 vCPUs (Intel Xeon).", "Together these used 6.3 vCPU-hours."]}}